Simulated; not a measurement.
{"series": "Ordered monolayers: R = 1H,1H,2H,2H-perfluorohexyl; bare rutile SnO₂(110); 1.86 molecules per nm²", "what_changes": "the head", "about": "These values are gathered from the members' own records, and the series may have further members that aren't given here. A pair of members is compared in the methods that have both. The methods disagree on it if two put it in opposite orders, each by more than any stated margin, and it's otherwise too close to tell if one is within that margin. Signs are counted likewise. A percentage is null where the mean size is within the margin. Agreement between methods doesn't show that they're right.", "quantities": [{"quantity": "the energy of the equation, per molecule, in eV", "methods_and_checks": ["Plane-wave PAW DFT in VASP 6.6.1, at 0 K with no vibrations. rev-vdW-DF2 relaxed the structures, and r²SCAN+rVV10, optB88-vdW and BEEF-vdW are single points on those. These calculations missed our marks against measured monolayers, as their changes of work function are off by 69 to 87%, mostly too negative, and their energies are unchecked. A second, harder search of 55 random layers found a packing over 0.1 eV lower for 3 of them, by up to 0.3 eV (16%). It moved their changes of work function, which depend strongly on the packing, by about 0.14 eV (12%) on average, and by up to 1.6 eV."], "members": [{"member": "R–COOH → RCOO* + H*", "rev-vdW-DF2": -3.03, "r²SCAN+rVV10": -3.53, "optB88-vdW": -3.39, "BEEF-vdW": -2.79}, {"member": "R–PO(OH)₂ → RPO₃H* + H*", "note": "Protons moved as it relaxed. In each cell the molecules have given 4 to the face, where by the equation they give 2. The values are of the relaxed structure.", "rev-vdW-DF2": -4.29, "r²SCAN+rVV10": -4.97, "optB88-vdW": -4.66, "BEEF-vdW": -3.67}, {"member": "R–SH → RS* + H*", "rev-vdW-DF2": -2.35, "r²SCAN+rVV10": -2.68, "optB88-vdW": -2.63, "BEEF-vdW": -1.99}], "agreement": {"margin": 0.1, "all methods": {"on_each_member's_sign": {"agree": 3, "disagree": 0}, "on_each_pair's_order": {"agree": 3, "disagree": 0}}, "r²SCAN+rVV10 against rev-vdW-DF2": {"on_each_member's_sign": {"agree": 3, "disagree": 0}, "on_each_pair's_order": {"agree": 3, "disagree": 0}, "mean_difference": -0.503, "mean_absolute_difference_as_percent_of_the_mean_size": 15.6, "mean_absolute_difference_in_changes_between_members_as_percent_of_their_mean_size": 18.0}, "optB88-vdW against rev-vdW-DF2": {"on_each_member's_sign": {"agree": 3, "disagree": 0}, "on_each_pair's_order": {"agree": 3, "disagree": 0}, "mean_difference": -0.337, "mean_absolute_difference_as_percent_of_the_mean_size": 10.4, "mean_absolute_difference_in_changes_between_members_as_percent_of_their_mean_size": 4.6}, "BEEF-vdW against rev-vdW-DF2": {"on_each_member's_sign": {"agree": 3, "disagree": 0}, "on_each_pair's_order": {"agree": 3, "disagree": 0}, "mean_difference": 0.407, "mean_absolute_difference_as_percent_of_the_mean_size": 12.6, "mean_absolute_difference_in_changes_between_members_as_percent_of_their_mean_size": 19.6}}}, {"quantity": "the change of work function, in eV", "methods_and_checks": ["Plane-wave PAW DFT in VASP 6.6.1, at 0 K with no vibrations. rev-vdW-DF2 relaxed the structures, and r²SCAN+rVV10, optB88-vdW and BEEF-vdW are single points on those. These calculations missed our marks against measured monolayers, as their changes of work function are off by 69 to 87%, mostly too negative, and their energies are unchecked. A second, harder search of 55 random layers found a packing over 0.1 eV lower for 3 of them, by up to 0.3 eV (16%). It moved their changes of work function, which depend strongly on the packing, by about 0.14 eV (12%) on average, and by up to 1.6 eV."], "members": [{"member": "R–COOH → RCOO* + H*", "rev-vdW-DF2": -1.53, "r²SCAN+rVV10": -1.59, "optB88-vdW": -1.53, "BEEF-vdW": -1.48}, {"member": "R–PO(OH)₂ → RPO₃H* + H*", "note": "Protons moved as it relaxed. In each cell the molecules have given 4 to the face, where by the equation they give 2. The values are of the relaxed structure.", "rev-vdW-DF2": -0.06, "r²SCAN+rVV10": -0.08, "optB88-vdW": -0.06, "BEEF-vdW": 0.01}, {"member": "R–SH → RS* + H*", "rev-vdW-DF2": -0.57, "r²SCAN+rVV10": -0.56, "optB88-vdW": -0.57, "BEEF-vdW": -0.52}], "agreement": {"margin": 0.3, "all methods": {"on_each_member's_sign": {"agree": 2, "disagree": 0, "too_close_to_tell": 1}, "on_each_pair's_order": {"agree": 3, "disagree": 0}}, "r²SCAN+rVV10 against rev-vdW-DF2": {"on_each_member's_sign": {"agree": 2, "disagree": 0, "too_close_to_tell": 1}, "on_each_pair's_order": {"agree": 3, "disagree": 0}, "mean_difference": -0.0233, "mean_absolute_difference_as_percent_of_the_mean_size": 4.2, "mean_absolute_difference_in_changes_between_members_as_percent_of_their_mean_size": 4.8}, "optB88-vdW against rev-vdW-DF2": {"on_each_member's_sign": {"agree": 2, "disagree": 0, "too_close_to_tell": 1}, "on_each_pair's_order": {"agree": 3, "disagree": 0}, "mean_difference": 0.0, "mean_absolute_difference_as_percent_of_the_mean_size": 0.0, "mean_absolute_difference_in_changes_between_members_as_percent_of_their_mean_size": 0.0}, "BEEF-vdW against rev-vdW-DF2": {"on_each_member's_sign": {"agree": 2, "disagree": 0, "too_close_to_tell": 1}, "on_each_pair's_order": {"agree": 3, "disagree": 0}, "mean_difference": 0.0567, "mean_absolute_difference_as_percent_of_the_mean_size": 7.9, "mean_absolute_difference_in_changes_between_members_as_percent_of_their_mean_size": 1.4}}}]}